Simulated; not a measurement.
{"material": "F-43m AlAs(110) on Fd-3m ZnGa₂O₄(110)", "family": "junctions of semiconductors and insulators", "design": {"substrate": "ZnGa2O4", "film": "AlAs", "fit": 1}, "method": "One abrupt interface between two stoichiometric slabs in vacuum, at 0 K, with the film strained to the substrate. Indices are on the axes of each space group's standard setting. Each crystal was relaxed beforehand in r²SCAN+rVV10 in VASP. The learned potential PET-MAD ranked its faces and endings, and with D3 chose the arrangement, and but for magnetic metals and some other magnets set the film's thinning and inner displacements and each slab's far face, which DFT holds as they are. r²SCAN+rVV10 in our DFT code (PAW, 480 eV, dipole correction) relaxed up to 6 Å on each side of the interface, and the same atoms of each slab alone, for up to three pairs of endings. The values are those of the pair with the highest work of separation less the cost of its two cuts, which is the potential's less what the bare slabs gain in DFT. Band edges are those of the unstrained bulk crystals in HSE06, plus any spin–orbit shift from r²SCAN in VASP, lined up by the atoms' potentials in each slab's middle, and followed to the interface along any field there.", "check_against_measurements": {"summary": "The valence offsets were compared with published measurements on 103 pairs, whatever face was measured, and the conduction offsets on 40, many of them derived from measured gaps. They were 0.91 and 0.93 eV off (root mean square). Half of the valence offsets were within 0.38 eV, but 19 missed by over 1 eV, and the worst by 3.9 eV. Sorted afterwards, those with a face that is said to be made neutral by a partly filled plane, or with a warning of a field, did no better than predicting no change, and those with a gap of over 6 eV were about 1.2 eV off. The work and the dipole are unchecked. About a fifth of the library was added after this comparison: most of its magnets, ordered alloys and semimetals, every crystal of over 24 atoms, and those with Pr, Nd or a noble gas.", "properties": {"valence offset": {"bar": "missed, with a mean error in a change of 0.92 eV, against a bar of 0.35 and 1.76 for predicting no change", "least_change_taken_as_resolved": "0.95 eV"}, "conduction offset": {"bar": "missed, with a mean error in a change of 0.70 eV, against a bar of 0.35 and 1.42 for predicting no change", "least_change_taken_as_resolved": "0.95 eV"}}}, "known_limit": "Our DFT code often warns that a k-mesh, which is shifted off Γ, lacks the crystal's symmetry. For 107 bulk crystals with that warning, the HSE06 gaps were within 0.1 eV of VASP's. Its effect on the slabs is untested.", "warnings": ["Nothing tests how far the two crystals would react in time, or whether this interface could be grown. Other faces, endings or oxygen contents can give very different values."], "caution": "Some of these results are doubtful; see the notes after them.", "substrate": {"formula": "ZnGa2O4", "space_group": "Fd-3m", "lattice_lengths_A": [8.322, 8.322, 8.322], "face": "(110)", "cells_in_the_ending": 1, "outer_planes_before_relaxing": "GaO₂, Zn₂Ga₂O₄ at 1.6 Å, Ga₂O₄ at 3.1 Å (the cut goes through a plane of Ga₂O₄, and leaves it partly filled, with GaO₂)", "on_the_relaxed_bare_face": "each element's outermost atom lies at a depth of 0.0 Å for O, 0.4 Å for Ga and 1.4 Å for Zn", "hse06_gap_eV": 4.42, "r2scan_rvv10_gap_without_spin_orbit_coupling_eV": 3.2, "spin_orbit_coupling_included": true, "bare_ionisation_energy_eV": 8.62, "bare_electron_affinity_eV": 4.2}, "film": {"formula": "AlAs", "space_group": "F-43m", "lattice_lengths_A": [5.667, 5.667, 5.667], "face": "(110)", "cells_in_the_ending": 1, "outer_planes_before_relaxing": "AlAs, AlAs at 2.0 Å", "on_the_relaxed_bare_face": "each element's outermost atom lies at a depth of 0.0 Å for As and 0.6 Å for Al", "note": "The lattice lengths are the unstrained crystal's, and the bare levels the strained film's.", "hse06_gap_eV": 1.98, "r2scan_rvv10_gap_without_spin_orbit_coupling_eV": 1.76, "spin_orbit_coupling_included": true, "bare_ionisation_energy_eV": 5.91, "bare_electron_affinity_eV": 3.93}, "fit": "2 cells of AlAs(110) on 1 of ZnGa₂O₄(110), with [001] along [1-10], in 49.0 Å² and 134 atoms; the film is strained by +3.8% and +3.8% in the plane and −1.9% along its normal", "values": {"valence_offset_eV": 2.78, "conduction_offset_eV": 0.34, "work_of_separation_J_per_m2": 1.59, "shortest_distance_across_A": 1.8, "interface_dipole_eV": 0.08, "alignment": "staggered (type II), with the lower conduction edge in ZnGa₂O₄ and the higher valence edge in AlAs"}, "standard_errors": {}, "definitions": {"valence_offset_eV": "The film's valence edge less the substrate's.", "conduction_offset_eV": "The film's conduction edge less the substrate's.", "work_of_separation_J_per_m2": "The energy to part the interface into two relaxed slabs, with the film still strained.", "shortest_distance_across_A": "The shortest distance between an atom of the substrate and one of the film.", "interface_dipole_eV": "How far joining raises the film's levels against the substrate's, from where a common vacuum level puts them."}, "search": ["the learned potential PET-MAD, with D3's dispersion, relaxed 32 placings, and has a work of separation of 1.59 J/m² for this one", "ZnGa₂O₄ ends, before relaxing and in one cell of its face, in GaO₂, Zn₂Ga₂O₄ at 1.6 Å, Ga₂O₄ at 3.1 Å (the cut goes through a plane of Ga₂O₄, and leaves it partly filled, with GaO₂)", "AlAs ends, before relaxing and in one cell of its face, in AlAs, AlAs at 2.0 Å"], "other_endings": [], "bonding": "shortest distance across 1.80 Å (Al–O, the film's atom first); contacts within 1.17 times their covalent radii and 0.7 Å of both atoms' shortest: Al–O 4.1 per nm² at 1.80–1.83 Å, As–Ga 2.0 per nm² at 2.65 Å, As–Zn 2.0 per nm² at 2.69 Å", "structure": {"cell_A": [[5.885, 0.0, 0.0], [0.0, 8.322, 0.0], [0.0, 0.0, 51.2]], "symbols": "O Ga O Zn Zn Ga Ga O O O O O O Ga Ga O O Zn Zn Ga Ga O O O O O O Ga Ga O O Zn Zn Ga Ga O O O O O O Ga Ga O O Zn Zn Ga Ga O O O O O O Ga Ga O O Zn Zn Ga Ga O O O O O O Ga Ga O O Zn Zn Ga Ga O O O O O O Ga Ga O O Zn Zn Ga Ga O O O O O Ga O Al As Al As Al As Al As Al As Al As Al As Al As Al As Al As Al As Al As Al As Al As Al As Al As Al As Al As", "substrate_atoms": 98, "positions_from_the_learned_potential_A": [[2.95, 4.87, 6.6], [2.95, 3.18, 7.02], [2.94, 1.29, 6.98], [2.94, 6.18, 7.99], [5.88, 3.94, 8.6], [1.6, 0.92, 8.38], [4.28, 0.91, 8.38], [4.34, 2.92, 8.35], [4.46, 7.41, 8.3], [1.55, 2.93, 8.35], [1.43, 7.41, 8.3], [2.94, 1.16, 9.75], [0.0, 0.96, 9.49], [0.0, 7.22, 9.56], [2.94, 3.12, 9.83], [2.94, 5.07, 9.86], [0.0, 5.3, 9.87], [5.88, 2.03, 11.2], [2.94, 8.23, 11.27], [4.4, 5.24, 11.21], [1.49, 5.24, 11.21], [1.31, 7.18, 11.2], [1.58, 3.22, 11.23], [4.57, 7.18, 11.2], [4.31, 3.22, 11.23], [0.0, 5.3, 12.54], [2.94, 5.11, 12.54], [2.94, 3.12, 12.68], [0.0, 7.28, 12.68], [0.0, 0.95, 12.81], [2.94, 1.14, 12.81], [2.94, 6.24, 14.15], [0.0, 4.16, 14.15], [1.47, 1.04, 14.15], [4.41, 1.04, 14.15], [4.28, 3.03, 14.15], [4.55, 7.38, 14.15], [1.61, 3.03, 14.15], [1.34, 7.38, 14.15], [2.94, 1.14, 15.49], [0.0, 0.95, 15.49], [0.0, 7.28, 15.62], [2.94, 3.12, 15.62], [2.94, 5.11, 15.75], [0.0, 5.3, 15.75], [0.0, 2.08, 17.09], [2.94, 0.0, 17.09], [4.41, 5.2, 17.09], [1.47, 5.2, 17.09], [1.34, 7.19, 17.09], [1.61, 3.22, 17.09], [4.55, 7.19, 17.09], [4.28, 3.22, 17.09], [0.0, 5.3, 18.43], [2.94, 5.11, 18.43], [2.94, 3.12, 18.56], [0.0, 7.28, 18.56], [0.0, 0.95, 18.7], [2.94, 1.14, 18.7], [2.94, 6.24, 20.03], [0.0, 4.16, 20.03], [1.47, 1.04, 20.03], [4.41, 1.04, 20.03], [4.28, 3.03, 20.03], [4.55, 7.38, 20.03], [1.61, 3.03, 20.03], [1.34, 7.38, 20.03], [2.94, 1.14, 21.37], [0.0, 0.95, 21.37], [0.0, 7.28, 21.5], [2.94, 3.12, 21.5], [2.94, 5.11, 21.64], [0.0, 5.3, 21.64], [0.0, 2.09, 22.93], [2.94, 8.23, 22.88], [4.42, 5.22, 22.96], [1.46, 5.22, 22.97], [1.3, 7.17, 22.99], [1.59, 3.23, 22.93], [4.57, 7.17, 23.01], [4.3, 3.23, 22.96], [5.87, 5.25, 24.43], [2.95, 5.1, 24.3], [2.95, 3.15, 24.34], [5.86, 7.2, 24.57], [5.85, 1.03, 24.64], [2.96, 1.18, 24.44], [2.96, 6.32, 25.86], [5.84, 4.08, 26.04], [1.54, 0.98, 25.69], [4.31, 0.99, 25.78], [4.23, 2.95, 25.95], [4.49, 7.5, 25.88], [1.57, 2.98, 25.73], [1.43, 7.47, 25.75], [2.79, 1.28, 27.27], [2.77, 3.29, 27.17], [2.94, 5.11, 27.41], [1.67, 5.46, 43.96], [0.53, 7.53, 44.6], [5.04, 7.54, 42.56], [3.62, 5.46, 42.49], [2.08, 5.46, 40.51], [0.64, 7.54, 40.53], [5.03, 7.54, 38.56], [3.6, 5.46, 38.56], [2.09, 5.46, 36.59], [0.66, 7.54, 36.59], [5.03, 7.54, 34.63], [3.6, 5.46, 34.63], [2.09, 5.46, 32.66], [0.66, 7.55, 32.69], [5.05, 7.53, 30.7], [3.6, 5.47, 30.73], [1.96, 5.54, 28.86], [0.51, 7.51, 28.71], [1.67, 1.3, 43.96], [0.53, 3.37, 44.6], [5.04, 3.37, 42.56], [3.62, 1.29, 42.49], [2.08, 1.3, 40.51], [0.64, 3.38, 40.53], [5.03, 3.38, 38.56], [3.6, 1.3, 38.56], [2.09, 1.3, 36.59], [0.66, 3.38, 36.59], [5.03, 3.38, 34.63], [3.6, 1.3, 34.63], [2.09, 1.3, 32.65], [0.66, 3.38, 32.65], [5.02, 3.4, 30.68], [3.61, 1.31, 30.7], [1.95, 1.09, 28.88], [0.56, 3.44, 28.63]], "relaxed_positions_A": [[2.95, 4.87, 6.6], [2.95, 3.18, 7.02], [2.94, 1.29, 6.98], [2.94, 6.18, 7.99], [5.88, 3.94, 8.6], [1.6, 0.92, 8.38], [4.28, 0.91, 8.38], [4.34, 2.92, 8.35], [4.46, 7.41, 8.3], [1.55, 2.93, 8.35], [1.43, 7.41, 8.3], [2.94, 1.16, 9.75], [0.0, 0.96, 9.49], [0.0, 7.22, 9.56], [2.94, 3.12, 9.83], [2.94, 5.07, 9.86], [0.0, 5.3, 9.87], [5.88, 2.03, 11.2], [2.94, 8.23, 11.27], [4.4, 5.24, 11.21], [1.49, 5.24, 11.21], [1.31, 7.18, 11.2], [1.58, 3.22, 11.23], [4.57, 7.18, 11.2], [4.31, 3.22, 11.23], [0.0, 5.3, 12.54], [2.94, 5.11, 12.54], [2.94, 3.12, 12.68], [0.0, 7.28, 12.68], [0.0, 0.95, 12.81], [2.94, 1.14, 12.81], [2.94, 6.24, 14.15], [0.0, 4.16, 14.15], [1.47, 1.04, 14.15], [4.41, 1.04, 14.15], [4.28, 3.03, 14.15], [4.55, 7.38, 14.15], [1.61, 3.03, 14.15], [1.34, 7.38, 14.15], [2.94, 1.14, 15.49], [0.0, 0.95, 15.49], [0.0, 7.28, 15.62], [2.94, 3.12, 15.62], [2.94, 5.11, 15.75], [0.0, 5.3, 15.75], [0.0, 2.08, 17.09], [2.94, 0.0, 17.09], [4.41, 5.2, 17.09], [1.47, 5.2, 17.09], [1.34, 7.19, 17.09], [1.61, 3.22, 17.09], [4.55, 7.19, 17.09], [4.28, 3.22, 17.09], [0.0, 5.3, 18.43], [2.94, 5.11, 18.43], [2.94, 3.12, 18.56], [0.0, 7.28, 18.56], [0.0, 0.95, 18.7], [2.94, 1.14, 18.7], [2.94, 6.24, 20.03], [0.0, 4.16, 20.03], [1.47, 1.04, 20.03], [4.41, 1.04, 20.03], [4.28, 3.03, 20.03], [4.55, 7.38, 20.03], [1.61, 3.03, 20.03], [1.34, 7.38, 20.03], [2.94, 1.14, 21.37], [0.0, 0.95, 21.37], [0.0, 7.28, 21.5], [2.94, 3.12, 21.5], [2.94, 5.11, 21.64], [0.0, 5.3, 21.64], [0.0, 2.09, 22.96], [2.94, 8.23, 22.92], [4.42, 5.21, 22.97], [1.46, 5.21, 22.99], [1.31, 7.17, 22.96], [1.59, 3.23, 22.92], [4.57, 7.17, 22.98], [4.3, 3.23, 22.95], [5.87, 5.25, 24.41], [2.95, 5.09, 24.29], [2.95, 3.14, 24.35], [5.86, 7.21, 24.58], [5.85, 1.02, 24.64], [2.96, 1.18, 24.44], [2.97, 6.31, 25.87], [5.84, 4.09, 26.08], [1.54, 0.98, 25.7], [4.32, 1.0, 25.8], [4.23, 2.96, 25.93], [4.48, 7.49, 25.85], [1.57, 2.98, 25.72], [1.45, 7.46, 25.72], [2.81, 1.28, 27.27], [2.76, 3.29, 27.17], [2.95, 5.12, 27.42], [1.66, 5.5, 43.97], [0.52, 7.57, 44.61], [5.03, 7.57, 42.57], [3.61, 5.49, 42.5], [2.07, 5.5, 40.52], [0.63, 7.58, 40.54], [5.03, 7.58, 38.57], [3.59, 5.5, 38.57], [2.08, 5.5, 36.6], [0.65, 7.58, 36.6], [5.03, 7.58, 34.64], [3.59, 5.5, 34.63], [2.08, 5.5, 32.68], [0.65, 7.58, 32.68], [5.06, 7.58, 30.69], [3.59, 5.53, 30.72], [1.97, 5.59, 28.85], [0.47, 7.56, 28.63], [1.66, 1.33, 43.97], [0.52, 3.41, 44.61], [5.03, 3.41, 42.57], [3.61, 1.33, 42.5], [2.07, 1.34, 40.52], [0.63, 3.42, 40.54], [5.03, 3.41, 38.57], [3.59, 1.33, 38.57], [2.08, 1.33, 36.6], [0.65, 3.41, 36.6], [5.03, 3.41, 34.64], [3.59, 1.33, 34.63], [2.08, 1.33, 32.67], [0.65, 3.41, 32.65], [5.0, 3.45, 30.7], [3.61, 1.34, 30.7], [1.97, 1.08, 28.88], [0.56, 3.48, 28.63]], "largest_force_eV_per_A": 0.078}, "notes_on_the_results": {"warnings": ["ZnGa₂O₄'s bare levels, and so the dipole, are those of its partly filled plane, and may be far from a real surface's. So may the line-up, where the crystals hardly bond."]}, "run_times": ["structure search with the learned potential PET-MAD and D3 (134 atoms): 262 s on 16 vCPUs (Intel Xeon).", "r²SCAN+rVV10 potentials and edges of a bulk crystal in our DFT code, 2 runs (2 to 14 atoms): 4 s each on 16 vCPUs (AMD EPYC).", "HSE06 band edges of a bulk crystal in our DFT code, 2 runs (2 to 14 atoms): 6 to 18 s each on 16 vCPUs (AMD EPYC, Intel Xeon).", "r²SCAN+rVV10 relaxation of a slab in our DFT code, 3 runs (36 to 134 atoms): 31 to 495 s each on 16 vCPUs (AMD EPYC).", "r²SCAN+rVV10 single point of a slab in our DFT code, 3 runs (36 to 134 atoms): 30 to 250 s each on 16 vCPUs (AMD EPYC)."]}